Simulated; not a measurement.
{"material": "Pnna BiNbO₄(110) on C2/c LaNbO₄(110)", "family": "junctions of semiconductors and insulators", "design": {"substrate": "LaNbO4", "film": "BiNbO4", "fit": 1}, "method": "One abrupt interface between two stoichiometric slabs in vacuum, at 0 K, with the film strained to the substrate. Indices are on the axes of each space group's standard setting. Each crystal was relaxed beforehand in r²SCAN+rVV10 in VASP. The learned potential PET-MAD ranked its faces and endings, and with D3 chose the arrangement, and but for magnetic metals and some other magnets set the film's thinning and inner displacements and each slab's far face, which DFT holds as they are. r²SCAN+rVV10 in our DFT code (PAW, 480 eV, dipole correction) relaxed up to 6 Å on each side of the interface, and the same atoms of each slab alone, for up to three pairs of endings. The values are those of the pair with the highest work of separation less the cost of its two cuts, which is the potential's less what the bare slabs gain in DFT. Band edges are those of the unstrained bulk crystals in HSE06, plus any spin–orbit shift from r²SCAN in VASP, lined up by the atoms' potentials in each slab's middle, and followed to the interface along any field there.", "check_against_measurements": {"summary": "The valence offsets were compared with published measurements on 103 pairs, whatever face was measured, and the conduction offsets on 40, many of them derived from measured gaps. They were 0.91 and 0.93 eV off (root mean square). Half of the valence offsets were within 0.38 eV, but 19 missed by over 1 eV, and the worst by 3.9 eV. Sorted afterwards, those with a face that is said to be made neutral by a partly filled plane, or with a warning of a field, did no better than predicting no change, and those with a gap of over 6 eV were about 1.2 eV off. The work and the dipole are unchecked. About a fifth of the library was added after this comparison: most of its magnets, ordered alloys and semimetals, every crystal of over 24 atoms, and those with Pr, Nd or a noble gas.", "properties": {"valence offset": {"bar": "missed, with a mean error in a change of 0.92 eV, against a bar of 0.35 and 1.76 for predicting no change", "least_change_taken_as_resolved": "0.95 eV"}, "conduction offset": {"bar": "missed, with a mean error in a change of 0.70 eV, against a bar of 0.35 and 1.42 for predicting no change", "least_change_taken_as_resolved": "0.95 eV"}}}, "warnings": ["Nothing tests how far the two crystals would react in time, or whether this interface could be grown. Other faces, endings or oxygen contents can give very different values."], "caution": "Some of these results are doubtful; see the notes after them.", "substrate": {"formula": "LaNbO4", "space_group": "C2/c", "lattice_lengths_A": [7.321, 11.467, 5.193], "face": "(110)", "cells_in_the_ending": 1, "outer_planes_before_relaxing": "LaO, O at 0.5 Å, O at 0.8 Å, NbO at 1.4 Å", "on_the_relaxed_bare_face": "each element's outermost atom lies at a depth of 0.0 Å for O, 0.3 Å for La and 1.3 Å for Nb", "hse06_gap_eV": 5.26, "r2scan_rvv10_gap_without_spin_orbit_coupling_eV": 4.21, "spin_orbit_coupling_included": true, "bare_ionisation_energy_eV": 5.93, "bare_electron_affinity_eV": 0.67}, "film": {"formula": "BiNbO4", "space_group": "Pnna", "lattice_lengths_A": [5.681, 11.672, 4.98], "face": "(110)", "cells_in_the_ending": 1, "outer_planes_before_relaxing": "O, O at 0.6 Å, O at 0.9 Å, Nb at 1.4 Å (the cut goes through a plane of O₂, and leaves it partly filled, with O)", "on_the_relaxed_bare_face": "each element's outermost atom lies at a depth of 0.0 Å for O, 1.0 Å for Bi and 1.3 Å for Nb", "note": "The lattice lengths are the unstrained crystal's, and the bare levels the strained film's.", "hse06_gap_eV": 4.14, "r2scan_rvv10_gap_without_spin_orbit_coupling_eV": 3.42, "spin_orbit_coupling_included": true, "bare_ionisation_energy_eV": 7.5, "bare_electron_affinity_eV": 3.36}, "fit": "1 cell of BiNbO₄(110) on 2 of LaNbO₄(110), with [001] along [001], in 66.1 Å² and 192 atoms; the film is strained by +4.7% and −2.3% in the plane and −0.8% along its normal", "values": {"valence_offset_eV": 0.07, "conduction_offset_eV": -1.05, "work_of_separation_J_per_m2": 1.17, "shortest_distance_across_A": 2.09, "interface_dipole_eV": 1.63, "alignment": "between types I and II, as the two valence edges are nearly level"}, "standard_errors": {}, "definitions": {"valence_offset_eV": "The film's valence edge less the substrate's.", "conduction_offset_eV": "The film's conduction edge less the substrate's.", "work_of_separation_J_per_m2": "The energy to part the interface into two relaxed slabs, with the film still strained.", "shortest_distance_across_A": "The shortest distance between an atom of the substrate and one of the film.", "interface_dipole_eV": "How far joining raises the film's levels against the substrate's, from where a common vacuum level puts them."}, "search": ["the learned potential PET-MAD, with D3's dispersion, relaxed 32 placings of 2 pairs of endings, and has a work of separation of 1.23 J/m² for this one", "LaNbO₄ ends, before relaxing and in one cell of its face, in LaO, O at 0.5 Å, O at 0.8 Å, NbO at 1.4 Å", "BiNbO₄ ends, before relaxing and in one cell of its face, in O, O at 0.6 Å, O at 0.9 Å, Nb at 1.4 Å (the cut goes through a plane of O₂, and leaves it partly filled, with O)"], "other_endings": ["in the same DFT with BiNbO₄ ending in O, O at 0.3 Å, Nb at 0.8 Å, O₂ at 1.2 Å (the cut goes through a plane of NbO₂, and leaves it partly filled, with O), which ranks 0.40 J/m² behind: valence offset −0.14 eV, conduction offset −1.26 eV, dipole +1.90 eV and work of separation 1.02 J/m², with a bare ionisation energy of 7.97 eV for BiNbO₄ and Bi–O nearest across (its joined cell's furthest atom, of O, moved 0.96 Å; less sure, for a rearranged bare slab)"], "bonding": "shortest distance across 2.09 Å (Nb–O, the film's atom first); contacts within 1.17 times their covalent radii and 0.7 Å of both atoms' shortest: Nb–O 1.5 per nm² at 2.09 Å, Bi–O 1.5 per nm² at 2.15 Å, O–Nb 1.5 per nm² at 2.33 Å, O–La 6.0 per nm² at 2.37–2.64 Å", "structure": {"cell_A": [[5.193, 0.0, 0.0], [0.408, 12.736, 0.0], [0.0, 0.0, 56.0]], "symbols": "La O O O Nb O O Nb O O O La La O O O Nb O O Nb O O O La La O O O Nb O O Nb O O O La La O O O Nb O O Nb O O O La La O O O Nb O O Nb O O O La La O O O Nb O O Nb O O O La La O O O Nb O O Nb O O O La La O O O Nb O O Nb O O O La O O O Nb O Bi Bi O O Nb O O O O Nb O O Bi Bi O O Nb O O O O Nb O O Bi Bi O O Nb O O O O Nb O O Bi Bi O O Nb O O O O Nb O O Bi Bi O O Nb O O O O Nb O O Bi Bi O O Nb O O O O Nb O O Bi Bi O O Nb O O O O Nb O O Bi Bi O Nb O O O", "substrate_atoms": 96, "positions_from_the_learned_potential_A": [[0.15, 4.52, 7.87], [4.1, 0.06, 7.55], [0.99, 2.34, 8.18], [3.65, 2.99, 8.47], [5.07, 0.95, 8.81], [4.02, 6.0, 9.13], [1.33, 4.52, 9.78], [2.54, 3.08, 9.99], [4.01, 1.13, 10.4], [1.48, 1.83, 10.95], [3.72, 3.81, 11.22], [5.11, 5.91, 11.35], [4.92, 2.21, 12.62], [1.14, 4.27, 12.7], [3.45, 6.26, 13.13], [3.25, 0.56, 13.45], [2.32, 4.96, 13.95], [3.5, 3.55, 14.19], [0.94, 2.14, 14.75], [2.11, 0.73, 14.99], [1.18, 5.13, 15.49], [3.78, 5.79, 15.81], [3.29, 1.42, 16.24], [4.71, 3.48, 16.32], [2.11, 6.16, 17.61], [0.73, 1.86, 17.69], [3.05, 3.85, 18.12], [0.45, 4.52, 18.44], [1.91, 2.55, 18.94], [3.09, 1.14, 19.18], [3.33, 6.1, 19.74], [4.51, 4.69, 19.98], [0.78, 2.71, 20.48], [3.37, 3.38, 20.8], [0.49, 5.38, 21.23], [4.31, 1.06, 21.37], [1.68, 3.73, 22.57], [3.09, 5.82, 22.59], [2.44, 1.41, 22.85], [5.18, 2.18, 23.57], [1.58, 0.11, 23.96], [0.41, 5.25, 24.21], [3.06, 3.85, 24.49], [4.14, 2.46, 25.12], [0.67, 0.2, 25.6], [3.19, 0.89, 25.42], [0.17, 3.09, 26.43], [1.78, 5.09, 26.19], [2.95, 10.89, 7.87], [1.71, 6.42, 7.55], [3.79, 8.71, 8.18], [1.26, 9.36, 8.47], [2.68, 7.32, 8.81], [1.62, 12.37, 9.13], [4.13, 10.89, 9.78], [5.34, 9.45, 9.99], [1.62, 7.5, 10.4], [4.28, 8.2, 10.95], [1.33, 10.18, 11.22], [2.72, 12.28, 11.35], [2.52, 8.57, 12.62], [3.94, 10.64, 12.7], [1.06, 12.63, 13.13], [0.86, 6.93, 13.45], [5.12, 11.33, 13.95], [1.1, 9.92, 14.19], [3.74, 8.51, 14.75], [4.92, 7.1, 14.99], [3.98, 11.49, 15.49], [1.39, 12.16, 15.81], [0.9, 7.79, 16.24], [2.32, 9.85, 16.32], [4.92, 12.53, 17.61], [3.53, 8.23, 17.69], [0.65, 10.22, 18.12], [3.25, 10.89, 18.44], [4.71, 8.92, 18.94], [0.7, 7.5, 19.18], [0.94, 12.47, 19.74], [2.11, 11.05, 19.98], [3.58, 9.08, 20.48], [0.98, 9.75, 20.8], [3.29, 11.74, 21.23], [1.9, 7.46, 21.31], [4.55, 10.09, 22.64], [0.65, 12.17, 22.83], [5.34, 7.78, 22.99], [2.81, 8.51, 23.5], [4.27, 6.5, 23.82], [3.12, 11.37, 24.14], [0.61, 9.92, 24.89], [1.99, 8.71, 25.24], [3.32, 6.85, 25.43], [0.96, 7.54, 26.42], [3.1, 9.53, 26.39], [4.47, 11.53, 26.13], [2.76, 7.77, 48.45], [0.37, 8.73, 47.31], [0.89, 5.62, 47.64], [1.67, 7.38, 47.17], [2.46, 12.05, 46.6], [4.08, 10.02, 46.55], [1.59, 4.14, 46.45], [2.76, 8.48, 45.82], [2.85, 5.8, 45.9], [1.75, 12.37, 45.03], [0.36, 6.97, 45.22], [0.43, 1.27, 45.34], [5.09, 4.16, 45.14], [5.45, 11.05, 44.89], [4.26, 5.92, 44.56], [2.76, 0.3, 43.91], [2.96, 10.51, 44.19], [1.79, 8.7, 43.82], [4.36, 2.23, 43.93], [3.42, 7.28, 43.42], [2.79, 4.56, 43.42], [4.29, 11.4, 42.99], [5.36, 5.61, 42.81], [5.08, 0.26, 42.8], [0.7, 2.8, 42.51], [0.33, 10.24, 42.22], [1.55, 4.58, 42.07], [3.05, 11.48, 41.64], [2.55, 8.8, 41.59], [4.06, 7.3, 41.26], [1.25, 0.97, 41.27], [2.39, 5.98, 40.93], [2.78, 3.27, 40.87], [1.7, 10.13, 40.42], [0.2, 4.49, 40.3], [0.91, 11.89, 40.06], [4.9, 1.63, 39.91], [0.41, 9.04, 39.67], [4.1, 3.39, 39.55], [3.02, 10.26, 39.1], [3.4, 7.56, 39.04], [1.74, 6.22, 38.7], [4.55, 12.56, 38.7], [3.27, 4.74, 38.38], [2.76, 2.06, 38.33], [4.25, 8.95, 37.91], [0.16, 3.23, 37.76], [5.17, 10.68, 37.51], [0.56, 0.4, 37.4], [0.37, 7.86, 37.15], [1.47, 2.14, 37.0], [2.97, 9.04, 36.57], [2.47, 6.36, 36.53], [3.98, 4.86, 36.2], [1.58, 11.26, 36.2], [2.32, 3.54, 35.87], [2.71, 0.83, 35.81], [1.62, 7.69, 35.35], [0.12, 2.05, 35.23], [0.83, 9.46, 34.99], [5.23, 11.93, 34.85], [0.34, 6.6, 34.61], [4.02, 0.95, 34.49], [2.95, 7.82, 34.03], [3.32, 5.12, 33.98], [1.66, 3.79, 33.64], [4.47, 10.12, 33.64], [3.19, 2.3, 33.32], [3.09, 12.36, 33.26], [4.14, 6.5, 32.81], [0.2, 0.86, 32.64], [5.02, 8.26, 32.35], [0.59, 10.84, 32.05], [0.29, 5.54, 32.05], [1.84, 12.4, 31.92], [2.84, 6.58, 31.39], [2.42, 4.02, 31.6], [3.99, 2.44, 31.18], [1.45, 8.61, 30.98], [2.7, 0.73, 30.71], [3.1, 10.78, 31.07], [1.73, 5.16, 30.2], [0.88, 12.47, 30.02], [0.85, 6.99, 29.62], [5.29, 9.62, 29.48], [5.32, 4.36, 29.75], [4.55, 11.26, 29.98], [2.78, 5.37, 28.63], [2.71, 3.03, 29.42], [1.77, 1.18, 28.62], [4.63, 7.35, 27.96], [3.8, 11.82, 28.41], [4.23, 3.66, 28.11], [4.93, 5.35, 27.35], [5.0, 2.03, 28.8], [2.9, 3.09, 26.92]], "relaxed_positions_A": [[0.15, 4.52, 7.87], [4.1, 0.06, 7.55], [0.99, 2.34, 8.18], [3.65, 2.99, 8.47], [5.07, 0.95, 8.81], [4.02, 6.0, 9.13], [1.33, 4.52, 9.78], [2.54, 3.08, 9.99], [4.01, 1.13, 10.4], [1.48, 1.83, 10.95], [3.72, 3.81, 11.22], [5.11, 5.91, 11.35], [4.92, 2.21, 12.62], [1.14, 4.27, 12.7], [3.45, 6.26, 13.13], [3.25, 0.56, 13.45], [2.32, 4.96, 13.95], [3.5, 3.55, 14.19], [0.94, 2.14, 14.75], [2.11, 0.73, 14.99], [1.18, 5.13, 15.49], [3.78, 5.79, 15.81], [3.29, 1.42, 16.24], [4.71, 3.48, 16.32], [2.11, 6.16, 17.61], [0.73, 1.86, 17.69], [3.05, 3.85, 18.12], [0.45, 4.52, 18.44], [1.91, 2.55, 18.94], [3.09, 1.14, 19.18], [3.33, 6.1, 19.74], [4.51, 4.69, 19.98], [0.78, 2.71, 20.48], [3.37, 3.38, 20.8], [0.49, 5.38, 21.23], [4.31, 1.06, 21.35], [1.69, 3.74, 22.56], [3.11, 5.82, 22.6], [2.51, 1.43, 22.93], [5.22, 2.16, 23.6], [1.58, 0.13, 23.99], [0.38, 5.24, 24.22], [3.06, 3.85, 24.51], [4.13, 2.44, 25.11], [0.67, 0.22, 25.63], [3.19, 0.89, 25.48], [0.14, 3.09, 26.44], [1.76, 5.09, 26.17], [2.95, 10.89, 7.87], [1.71, 6.42, 7.55], [3.79, 8.71, 8.18], [1.26, 9.36, 8.47], [2.68, 7.32, 8.81], [1.62, 12.37, 9.13], [4.13, 10.89, 9.78], [5.34, 9.45, 9.99], [1.62, 7.5, 10.4], [4.28, 8.2, 10.95], [1.33, 10.18, 11.22], [2.72, 12.28, 11.35], [2.52, 8.57, 12.62], [3.94, 10.64, 12.7], [1.06, 12.63, 13.13], [0.86, 6.93, 13.45], [5.12, 11.33, 13.95], [1.1, 9.92, 14.19], [3.74, 8.51, 14.75], [4.92, 7.1, 14.99], [3.98, 11.49, 15.49], [1.39, 12.16, 15.81], [0.9, 7.79, 16.24], [2.32, 9.85, 16.32], [4.92, 12.53, 17.61], [3.53, 8.23, 17.69], [0.65, 10.22, 18.12], [3.25, 10.89, 18.44], [4.71, 8.92, 18.94], [0.7, 7.5, 19.18], [0.94, 12.47, 19.74], [2.11, 11.05, 19.98], [3.58, 9.08, 20.48], [0.98, 9.75, 20.8], [3.29, 11.74, 21.23], [1.9, 7.46, 21.3], [4.55, 10.09, 22.63], [0.66, 12.17, 22.85], [5.39, 7.79, 23.04], [2.85, 8.49, 23.52], [4.27, 6.52, 23.83], [3.12, 11.37, 24.15], [0.62, 9.92, 24.9], [2.0, 8.71, 25.24], [3.32, 6.85, 25.47], [0.93, 7.53, 26.41], [3.11, 9.52, 26.42], [4.48, 11.53, 26.12], [2.78, 7.78, 48.44], [0.38, 8.74, 47.29], [0.9, 5.63, 47.63], [1.69, 7.39, 47.16], [2.48, 12.05, 46.59], [4.09, 10.03, 46.54], [1.6, 4.15, 46.44], [2.77, 8.49, 45.8], [2.86, 5.81, 45.89], [1.76, 12.38, 45.02], [0.38, 6.98, 45.21], [0.45, 1.28, 45.33], [5.11, 4.17, 45.13], [5.46, 11.05, 44.88], [4.27, 5.93, 44.55], [2.78, 0.31, 43.9], [2.97, 10.52, 44.18], [1.8, 8.71, 43.81], [4.37, 2.24, 43.92], [3.43, 7.28, 43.41], [2.8, 4.57, 43.41], [4.3, 11.41, 42.98], [5.37, 5.62, 42.8], [5.1, 0.26, 42.78], [0.72, 2.81, 42.5], [0.35, 10.24, 42.21], [1.56, 4.58, 42.06], [3.06, 11.49, 41.63], [2.56, 8.81, 41.58], [4.07, 7.3, 41.25], [1.27, 0.97, 41.26], [2.41, 5.99, 40.92], [2.8, 3.28, 40.86], [1.72, 10.14, 40.41], [0.22, 4.5, 40.29], [0.92, 11.9, 40.05], [4.91, 1.64, 39.9], [0.43, 9.04, 39.66], [4.12, 3.4, 39.54], [3.04, 10.26, 39.09], [3.41, 7.56, 39.03], [1.76, 6.23, 38.69], [4.56, 12.57, 38.69], [3.28, 4.75, 38.37], [2.77, 2.07, 38.32], [4.27, 8.96, 37.9], [0.17, 3.24, 37.75], [5.18, 10.69, 37.5], [0.58, 0.41, 37.39], [0.39, 7.87, 37.14], [1.49, 2.15, 36.99], [2.98, 9.05, 36.56], [2.48, 6.37, 36.52], [4.0, 4.86, 36.19], [1.6, 11.27, 36.19], [2.33, 3.55, 35.86], [2.72, 0.84, 35.8], [1.64, 7.7, 35.34], [0.14, 2.06, 35.22], [0.84, 9.46, 34.98], [5.24, 11.93, 34.84], [0.35, 6.61, 34.6], [4.04, 0.96, 34.48], [2.96, 7.83, 34.02], [3.34, 5.12, 33.96], [1.68, 3.79, 33.63], [4.49, 10.13, 33.63], [3.21, 2.31, 33.31], [3.1, 12.36, 33.25], [4.16, 6.51, 32.79], [0.2, 0.84, 32.66], [5.03, 8.26, 32.34], [0.6, 10.84, 32.04], [0.31, 5.55, 32.03], [1.85, 12.4, 31.9], [2.87, 6.57, 31.39], [2.42, 4.02, 31.6], [3.99, 2.44, 31.16], [1.45, 8.6, 30.96], [2.68, 0.75, 30.7], [3.1, 10.79, 31.08], [1.71, 5.14, 30.19], [0.86, 12.48, 30.03], [0.84, 6.98, 29.62], [5.3, 9.63, 29.46], [5.3, 4.35, 29.76], [4.55, 11.26, 29.97], [2.75, 5.36, 28.6], [2.69, 3.05, 29.42], [1.75, 1.22, 28.57], [4.61, 7.37, 27.93], [3.79, 11.81, 28.41], [4.21, 3.68, 28.09], [4.91, 5.36, 27.36], [4.97, 2.03, 28.8], [2.85, 3.07, 26.95]], "largest_force_eV_per_A": 0.131}, "notes_on_the_results": {"known_limit": "Our DFT code often warns that a k-mesh, which is shifted off Γ, lacks the crystal's symmetry. For 107 bulk crystals with that warning, the HSE06 gaps were within 0.1 eV of VASP's. Its effect on the slabs is untested. BiNbO₄'s gap here, which adds spin–orbit shifts from r²SCAN in VASP to HSE06's edges at a set of k-points, is probably wider than HSE06's own. ", "warnings": ["BiNbO₄'s bare levels, and so the dipole, are those of its partly filled plane, and may be far from a real surface's. So may the line-up, where the crystals hardly bond.", "The joined cell has rearranged, moving an atom of O in BiNbO₄ by 2.1 Å, and another search could end elsewhere.", "Alone, the slab of BiNbO₄ has rearranged, moving an atom of Bi by 1.2 Å. Its bare levels are that slab's, and the work is measured against it."]}, "run_times": ["structure search with the learned potential PET-MAD and D3 (192 atoms): 701 s on 16 vCPUs (AMD EPYC).", "r²SCAN+rVV10 potentials and edges of a bulk crystal in our DFT code, 2 runs (12 to 24 atoms): 6 to 7 s each on 16 vCPUs (AMD EPYC).", "HSE06 band edges of a bulk crystal in our DFT code (12 atoms): 18 s on 16 vCPUs (Intel Xeon).", "HSE06 band edges of a bulk crystal in our DFT code (24 atoms): 8 s on 60 vCPUs (AMD EPYC).", "r²SCAN+rVV10 relaxation of a slab in our DFT code, 5 runs (96 to 192 atoms): 135 to 1,174 s each on 16 vCPUs (AMD EPYC, Intel Xeon).", "r²SCAN+rVV10 single point of a slab in our DFT code, 5 runs (96 to 192 atoms): 42 to 473 s each on 16 vCPUs (AMD EPYC, Intel Xeon)."]}